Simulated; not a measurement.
{"series": "Interstitial B at the prismatic ⟨a⟩ edge dislocation in hcp elements", "what_changes": "the host", "about": "These values are gathered from the members' own records, and the series may have further members that aren't given here. A pair of members is compared in the methods that have both. The methods disagree on it if two put it in opposite orders, each by more than any stated margin, and it's otherwise too close to tell if one is within that margin. Signs are counted likewise. A percentage is null where the mean size is within the margin. Agreement between methods doesn't show that they're right.", "quantities": [{"quantity": "the binding energy at the best place found, in eV (positive for attraction)", "methods_and_checks": ["Plane-wave PAW DFT, on periodic arrays of dislocations 1 to 4 nm apart. PBEsol relaxed the structures, or RPBE those of Fe, Co and Ni, and the other methods are single points. This kind of calculation narrowly missed its check against measurements. r²SCAN gave 9 of 13 bindings within a factor of 1.5 (median error 18%), while H in Al, N in Fe, O in Ta and Ag in Al were 36 to 70% too weak. Differences between like cases had 13 of 16 signs right, but a median error of 53%, where 50% was allowed. That covers only the hosts Al, Fe, Ni, Cu, Ag, Ta and W."], "members": [{"member": "Ti", "RPBE": 0.18}, {"member": "Co", "note": "Its record lists doubts."}, {"member": "Zr", "PBEsol": 0.2, "r²SCAN": 0.2}, {"member": "Ru"}]}]}